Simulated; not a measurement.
{"material": "Pnma Ni₃B(010) on P6₃/mmc LiNbO₂(0001)", "family": "metals on semiconductors and insulators", "design": {"substrate": "LiNbO2", "film": "Ni3B", "fit": 1}, "method": "One abrupt interface between two stoichiometric slabs in vacuum, at 0 K, with the film strained to the substrate. Indices are on the axes of each space group's standard setting. Each crystal was relaxed beforehand in r²SCAN+rVV10 in VASP. The learned potential PET-MAD ranked its faces and endings, and with D3 chose the arrangement, and but for magnetic metals and some other magnets set the film's thinning and inner displacements and each slab's far face, which DFT holds as they are. r²SCAN+rVV10 in our DFT code (PAW, 480 eV, dipole correction) relaxed up to 6 Å on each side of the interface, and the same atoms of each slab alone, for up to three pairs of endings. The values are those of the pair with the highest work of separation less the cost of its two cuts, which is the potential's less what the bare slabs gain in DFT. Band edges are those of the unstrained bulk crystals in HSE06, plus any spin–orbit shift from r²SCAN in VASP, lined up by the atoms' potentials in each slab's middle, and followed to the interface along any field there.", "check_against_measurements": {"summary": "The barriers were compared with published measurements on 249 pairs, whatever face was measured and with a pair's two barriers related by its measured gap, and were 0.45 eV off for electrons and 0.53 for holes (root mean square), with the largest misses on wide gaps. Their differences between two substrates under one metal beat predicting none, though for electrons only narrowly without the gaps of over 5 eV, but those between two metals on one substrate didn't: they were 0.44 eV off against 0.38, though 70% of those measured at 0.2 eV or more had the right sign. The works were compared with those of 62 pairs, mostly from liquid drops on ceramics or glass and then raised by 28% (the median by which the solid metals' calculated surface energies exceed their liquids' measured surface tensions), and were 0.76 J/m² too high on average, most of all on nitrides, SiC and diamond, and their differences were worse than predicting none (1.04 against 0.54 J/m²). The dipole is unchecked. Where two metals' barriers were calculated to differ by 0.65 eV or more, the measured difference was typically a third of that, so a ranking of metals is the calculation's, and may not hold in real contacts. The 25 electron barriers that were calculated at 0.6 eV or less, with 1.5 eV or more for holes, were 0.5 eV too low on average. About a fifth of the library was added after this comparison: most of its magnets, ordered alloys and semimetals, every crystal of over 24 atoms, and those with Pr, Nd or a noble gas. Eleven electron barriers with those metals, seven of them Cr's, were then 0.77 eV off, or 0.43 without Cr on BN, which was 2.2 eV too low. Three more were stopped unfinished.", "properties": {"electron barrier": {"bar": "missed, with an error in a change of substrate of 0.63 eV, against a bar of 0.40 and 1.31 for predicting no change", "least_change_taken_as_resolved": "0.65 eV"}, "hole barrier": {"bar": "missed, with an error in a change of substrate of 0.80 eV, against a bar of 0.40 and 1.71 for predicting no change", "least_change_taken_as_resolved": "0.8 eV"}}, "failed": {"a barrier's change between two metals on one substrate": "an error of 0.44 eV, against a bar of 0.40 and 0.38 for predicting no change", "work of separation": "an error in a change of 1.04 J/m², against a bar of 0.45 and 0.54 for predicting no change"}}, "known_limit": "Against measurements of liquid metals on crystals with a gap, this method's works of separation did worse than predicting no change. They are those of ideal, clean faces, and can be many times the measured ones, above all on diamond, SiC and nitrides.", "warnings": ["Nothing tests how far the two crystals would react in time, or whether this interface could be grown. Other faces, endings or oxygen contents can give very different values."], "caution": "Some of these results are doubtful; see the notes after them.", "substrate": {"formula": "LiNbO2", "space_group": "P6_3/mmc", "lattice_lengths_A": [2.896, 2.896, 10.366], "face": "(0001)", "cells_in_the_ending": 2, "outer_planes_before_relaxing": "Li, O₂ at 1.3 Å, Nb₂ at 2.6 Å", "on_the_relaxed_bare_face": "each element's outermost atom lies at a depth of 0.0 Å for Li, 0.9 Å for O and 2.2 Å for Nb", "hse06_gap_eV": 2.36, "r2scan_rvv10_gap_without_spin_orbit_coupling_eV": 1.85, "spin_orbit_coupling_included": true, "bare_ionisation_energy_eV": 1.8, "bare_electron_affinity_eV": -0.56}, "film": {"formula": "Ni3B", "space_group": "Pnma", "lattice_lengths_A": [5.139, 6.54, 4.328], "face": "(010)", "cells_in_the_ending": 1, "outer_planes_before_relaxing": "Ni₂, Ni₂B₂ at 1.2 Å, Ni₂ at 2.5 Å", "on_the_relaxed_bare_face": "each element's outermost atom lies at a depth of 0.0 Å for Ni and 1.2 Å for B", "note": "The lattice lengths are the unstrained crystal's, and the bare levels the strained film's.", "bare_work_function_eV": 4.41}, "fit": "2 cells of Ni₃B(010) on 6 of LiNbO₂(0001), with [100] along [01-10], in 43.6 Å² and 160 atoms; the film is strained by +0.4% and −2.4% in the plane and +1.3% along its normal", "values": {"electron_barrier_eV": 1.94, "hole_barrier_eV": 0.42, "work_of_separation_J_per_m2": 1.66, "shortest_distance_across_A": 2.01, "interface_dipole_eV": 3.03}, "standard_errors": {}, "definitions": {"electron_barrier_eV": "The substrate's conduction edge less the Fermi level.", "hole_barrier_eV": "The Fermi level less the substrate's valence edge.", "work_of_separation_J_per_m2": "The energy to part the interface into two relaxed slabs, with the film still strained.", "shortest_distance_across_A": "The shortest distance between an atom of the substrate and one of the film.", "interface_dipole_eV": "How far joining raises the film's levels against the substrate's, from where a common vacuum level puts them."}, "search": ["the learned potential PET-MAD, with D3's dispersion, relaxed 48 placings of 3 pairs of endings, and has a work of separation of 1.94 J/m² for this one", "LiNbO₂(0001) is made neutral by a partly filled outer plane, and ends, before relaxing and in 2 cells of its face, in Li, O₂ at 1.3 Å, Nb₂ at 2.6 Å", "Ni₃B ends, before relaxing and in one cell of its face, in Ni₂, Ni₂B₂ at 1.2 Å, Ni₂ at 2.5 Å"], "other_endings": ["in the same DFT with Ni₃B ending in Ni₂B₂, Ni₂ at 1.2 Å, Ni₂ at 2.0 Å, which ranks 0.77 J/m² behind: electron barrier 2.20 eV, hole barrier 0.16 eV, dipole +3.48 eV and work of separation 1.09 J/m², with a bare work function of 5.12 eV for Ni₃B and Ni–Li nearest across (its joined cell's furthest atom, of Li, moved 0.27 Å; less sure, for charge in r²SCAN's own bands and states deep in a bare slab's gap)", "in the same DFT with Ni₃B ending in Ni₂, Ni₂ at 0.8 Å, Ni₂B₂ at 2.0 Å, which ranks 0.78 J/m² behind: electron barrier 2.19 eV, hole barrier 0.17 eV, dipole +3.31 eV and work of separation 1.08 J/m², with a bare work function of 4.94 eV for Ni₃B and Ni–Li nearest across (its joined cell's furthest atom, of Li, moved 0.28 Å; less sure, for charge in r²SCAN's own bands and states deep in a bare slab's gap)"], "bonding": "shortest distance across 2.01 Å (Ni–O, the film's atom first); contacts within 1.17 times their covalent radii and 0.7 Å of both atoms' shortest: Ni–O 6.9 per nm² at 2.01–2.18 Å, B–Li 4.6 per nm² at 2.30–2.42 Å, Ni–Li 34.4 per nm² at 2.33–2.81 Å", "structure": {"cell_A": [[-4.344, -2.508, 0.0], [4.344, -7.524, 0.0], [0.0, 0.0, 48.0]], "symbols": "Li O O Nb Nb O O Li Li O O Nb Nb O O Li Li O O Nb Nb O O Li Li O O Nb Nb O O Li Li O O Nb Nb O O Li Li O O Nb Nb O O Li Li O O Nb Nb O O Li Li O O Nb Nb O O Li Li O O Nb Nb O O Li Li O O Nb Nb O O Li Li O O Nb Nb O O Li Li O O Nb Nb O O Li Ni Ni Ni Ni B B Ni Ni Ni Ni Ni Ni B B Ni Ni Ni Ni Ni Ni B B Ni Ni Ni Ni Ni Ni B B Ni Ni Ni Ni Ni Ni B B Ni Ni Ni Ni Ni Ni B B Ni Ni Ni Ni Ni Ni B B Ni Ni Ni Ni Ni Ni B B Ni Ni", "substrate_atoms": 96, "positions_from_the_learned_potential_A": [[-1.4, -7.5, 7.35], [1.48, -4.16, 8.19], [-0.02, -6.7, 8.26], [-0.01, -3.35, 9.51], [-1.44, -5.85, 9.57], [1.44, -4.19, 10.85], [0.02, -6.68, 10.88], [2.9, -5.02, 12.12], [0.01, -5.01, 12.12], [0.0, -3.34, 13.39], [-1.45, -5.85, 13.39], [1.45, -4.18, 14.71], [0.0, -6.69, 14.71], [0.0, -3.34, 16.03], [-1.45, -5.85, 16.03], [-1.45, -7.52, 17.3], [0.0, -5.02, 17.3], [1.45, -4.18, 18.57], [0.0, -6.69, 18.57], [0.0, -3.34, 19.89], [-1.45, -5.85, 19.89], [1.45, -4.18, 21.22], [0.0, -6.69, 21.22], [2.89, -5.01, 22.49], [-0.0, -5.0, 22.5], [-0.0, -3.35, 23.76], [-1.46, -5.85, 23.75], [1.44, -4.17, 25.08], [0.0, -6.7, 25.05], [-0.03, -3.35, 26.43], [-1.44, -5.85, 26.42], [0.19, -5.36, 27.51], [-2.85, -4.99, 7.35], [0.03, -1.66, 8.19], [-1.47, -4.19, 8.26], [-1.46, -0.84, 9.51], [-2.88, -3.34, 9.57], [-0.01, -1.68, 10.85], [-1.43, -4.17, 10.88], [1.45, -2.51, 12.12], [-1.44, -2.5, 12.12], [-1.45, -0.84, 13.39], [-2.9, -3.34, 13.39], [0.0, -1.67, 14.71], [-1.45, -4.18, 14.71], [-1.45, -0.84, 16.03], [-2.9, -3.34, 16.03], [1.45, -2.51, 17.3], [-1.45, -2.51, 17.3], [0.0, -1.67, 18.57], [-1.45, -4.18, 18.57], [-1.45, -0.84, 19.89], [-2.9, -3.34, 19.89], [0.0, -1.67, 21.22], [-1.45, -4.18, 21.22], [1.45, -2.51, 22.51], [-1.44, -2.52, 22.49], [-1.45, -0.85, 23.71], [-2.9, -3.37, 23.73], [-0.01, -1.67, 25.08], [-1.46, -4.18, 25.09], [2.85, -8.34, 26.29], [-2.91, -3.31, 26.3], [-1.9, -2.18, 27.49], [-4.3, -2.49, 7.35], [2.93, -6.67, 8.19], [-2.92, -1.68, 8.26], [1.44, -5.86, 9.51], [0.01, -8.36, 9.57], [2.88, -6.7, 10.85], [-2.88, -1.66, 10.88], [0.0, -0.01, 12.12], [1.46, -7.52, 12.12], [1.45, -5.85, 13.39], [0.0, -8.36, 13.39], [2.9, -6.69, 14.71], [1.45, -9.2, 14.71], [1.45, -5.85, 16.03], [0.0, -8.36, 16.03], [0.0, 0.0, 17.3], [1.45, -7.52, 17.3], [2.9, -6.69, 18.57], [1.45, -9.2, 18.57], [1.45, -5.85, 19.89], [0.0, -8.36, 19.89], [2.9, -6.69, 21.22], [1.45, -9.2, 21.22], [-0.01, -0.01, 22.48], [1.44, -7.53, 22.48], [1.43, -5.83, 23.73], [-0.02, -8.35, 23.7], [2.89, -6.7, 25.03], [1.42, -9.2, 25.02], [1.48, -5.89, 26.35], [-0.02, -8.39, 26.36], [-1.46, -7.48, 27.45], [0.68, -1.21, 40.65], [-1.87, -1.81, 40.65], [1.15, -3.56, 39.56], [-1.49, -3.99, 39.56], [-3.38, -2.18, 39.47], [-0.4, -2.33, 39.47], [-1.87, -1.77, 38.24], [-3.63, -3.74, 38.23], [-1.97, -5.28, 37.46], [-0.2, -3.32, 37.46], [-0.66, -0.96, 36.2], [-2.32, -3.09, 36.2], [-0.46, -4.89, 36.22], [0.89, -2.21, 36.22], [-0.19, -3.32, 34.98], [-1.97, -5.28, 34.98], [-3.64, -3.73, 34.16], [-1.87, -1.77, 34.16], [1.17, -3.58, 32.93], [-1.51, -3.96, 32.92], [-3.37, -2.16, 32.92], [-0.38, -2.34, 32.93], [-1.87, -1.76, 31.7], [-3.63, -3.73, 31.69], [-1.96, -5.3, 30.88], [-0.2, -3.31, 30.88], [-0.65, -0.96, 29.61], [-2.3, -3.07, 29.68], [-0.48, -4.85, 29.65], [0.91, -2.15, 29.72], [-0.09, -3.27, 28.48], [-2.0, -5.21, 28.46], [2.85, -4.97, 40.65], [0.3, -5.57, 40.65], [3.32, -7.32, 39.56], [0.68, -7.76, 39.56], [-1.21, -5.95, 39.47], [1.78, -6.1, 39.47], [0.3, -5.53, 38.24], [-1.46, -7.5, 38.23], [0.21, -9.04, 37.46], [1.97, -7.08, 37.46], [1.51, -4.72, 36.2], [-0.15, -6.86, 36.2], [1.71, -8.65, 36.22], [3.06, -5.97, 36.22], [1.98, -7.08, 34.98], [0.21, -9.04, 34.98], [-1.47, -7.49, 34.16], [0.31, -5.53, 34.16], [3.35, -7.34, 32.91], [0.66, -7.72, 32.92], [-1.2, -5.93, 32.92], [1.79, -6.1, 32.93], [0.31, -5.53, 31.69], [-1.45, -7.52, 31.69], [0.21, -9.04, 30.84], [1.95, -7.08, 30.86], [1.53, -4.77, 29.64], [-0.19, -6.81, 29.62], [1.71, -8.65, 29.62], [3.06, -6.0, 29.63], [1.97, -7.11, 28.42], [0.19, -8.97, 28.39]], "relaxed_positions_A": [[-1.4, -7.5, 7.35], [1.48, -4.16, 8.19], [-0.02, -6.7, 8.26], [-0.01, -3.35, 9.51], [-1.44, -5.85, 9.57], [1.44, -4.19, 10.85], [0.02, -6.68, 10.88], [2.9, -5.02, 12.12], [0.01, -5.01, 12.12], [0.0, -3.34, 13.39], [-1.45, -5.85, 13.39], [1.45, -4.18, 14.71], [0.0, -6.69, 14.71], [0.0, -3.34, 16.03], [-1.45, -5.85, 16.03], [-1.45, -7.52, 17.3], [0.0, -5.02, 17.3], [1.45, -4.18, 18.57], [0.0, -6.69, 18.57], [0.0, -3.34, 19.89], [-1.45, -5.85, 19.89], [1.45, -4.18, 21.22], [0.0, -6.69, 21.22], [2.89, -5.01, 22.49], [0.0, -5.01, 22.5], [0.0, -3.35, 23.78], [-1.45, -5.85, 23.78], [1.45, -4.17, 25.11], [0.01, -6.7, 25.08], [-0.03, -3.35, 26.46], [-1.44, -5.84, 26.46], [0.18, -5.37, 27.51], [-2.85, -4.99, 7.35], [0.03, -1.66, 8.19], [-1.47, -4.19, 8.26], [-1.46, -0.84, 9.51], [-2.88, -3.34, 9.57], [-0.01, -1.68, 10.85], [-1.43, -4.17, 10.88], [1.45, -2.51, 12.12], [-1.44, -2.5, 12.12], [-1.45, -0.84, 13.39], [-2.9, -3.34, 13.39], [0.0, -1.67, 14.71], [-1.45, -4.18, 14.71], [-1.45, -0.84, 16.03], [-2.9, -3.34, 16.03], [1.45, -2.51, 17.3], [-1.45, -2.51, 17.3], [0.0, -1.67, 18.57], [-1.45, -4.18, 18.57], [-1.45, -0.84, 19.89], [-2.9, -3.34, 19.89], [0.0, -1.67, 21.22], [-1.45, -4.18, 21.22], [1.45, -2.5, 22.5], [-1.44, -2.51, 22.49], [-1.45, -0.85, 23.73], [-2.9, -3.37, 23.75], [-0.0, -1.67, 25.1], [-1.46, -4.18, 25.1], [2.85, -8.36, 26.32], [-2.9, -3.31, 26.32], [-1.9, -2.2, 27.49], [-4.3, -2.49, 7.35], [2.93, -6.67, 8.19], [-2.92, -1.68, 8.26], [1.44, -5.86, 9.51], [0.01, -8.36, 9.57], [2.88, -6.7, 10.85], [-2.88, -1.66, 10.88], [0.0, -0.01, 12.12], [1.46, -7.52, 12.12], [1.45, -5.85, 13.39], [0.0, -8.36, 13.39], [2.9, -6.69, 14.71], [1.45, -9.2, 14.71], [1.45, -5.85, 16.03], [0.0, -8.36, 16.03], [0.0, 0.0, 17.3], [1.45, -7.52, 17.3], [2.9, -6.69, 18.57], [1.45, -9.2, 18.57], [1.45, -5.85, 19.89], [0.0, -8.36, 19.89], [2.9, -6.69, 21.22], [1.45, -9.2, 21.22], [-0.01, -0.02, 22.48], [1.44, -7.52, 22.47], [1.44, -5.84, 23.76], [-0.02, -8.35, 23.74], [2.89, -6.71, 25.06], [1.43, -9.2, 25.03], [1.49, -5.89, 26.4], [-0.01, -8.4, 26.4], [-1.48, -7.47, 27.45], [0.69, -1.21, 40.7], [-1.86, -1.8, 40.7], [1.16, -3.55, 39.61], [-1.49, -3.99, 39.6], [-3.37, -2.18, 39.52], [-0.39, -2.33, 39.52], [-1.86, -1.77, 38.28], [-3.62, -3.73, 38.28], [-1.96, -5.27, 37.51], [-0.19, -3.32, 37.51], [-0.65, -0.95, 36.25], [-2.31, -3.09, 36.25], [-0.45, -4.89, 36.27], [0.9, -2.2, 36.27], [-0.19, -3.32, 35.03], [-1.96, -5.27, 35.03], [-3.63, -3.72, 34.21], [-1.86, -1.77, 34.21], [1.17, -3.58, 32.96], [-1.5, -3.95, 32.96], [-3.36, -2.16, 32.97], [-0.37, -2.32, 32.97], [-1.86, -1.76, 31.73], [-3.64, -3.72, 31.72], [-1.96, -5.28, 30.91], [-0.18, -3.31, 30.9], [-0.64, -0.94, 29.64], [-2.29, -3.05, 29.71], [-0.47, -4.84, 29.66], [0.91, -2.14, 29.73], [-0.07, -3.27, 28.48], [-2.0, -5.2, 28.47], [2.86, -4.97, 40.7], [0.31, -5.57, 40.7], [3.33, -7.31, 39.61], [0.69, -7.75, 39.6], [-1.2, -5.94, 39.52], [1.78, -6.09, 39.52], [0.31, -5.53, 38.28], [-1.45, -7.49, 38.28], [0.21, -9.04, 37.51], [1.98, -7.08, 37.51], [1.52, -4.72, 36.25], [-0.14, -6.85, 36.25], [1.72, -8.65, 36.27], [3.07, -5.97, 36.27], [1.99, -7.08, 35.03], [0.21, -9.03, 35.03], [-1.46, -7.49, 34.21], [0.31, -5.53, 34.21], [3.35, -7.33, 32.95], [0.67, -7.72, 32.95], [-1.19, -5.92, 32.96], [1.79, -6.09, 32.97], [0.31, -5.54, 31.73], [-1.46, -7.5, 31.73], [0.21, -9.03, 30.85], [1.97, -7.09, 30.88], [1.54, -4.76, 29.68], [-0.18, -6.81, 29.67], [1.72, -8.65, 29.62], [3.07, -5.99, 29.63], [1.97, -7.12, 28.42], [0.18, -8.95, 28.38]], "largest_force_eV_per_A": 0.011}, "notes_on_the_results": {"warnings": ["Alone, the slab of LiNbO₂ has states deep in its gap, as a face that isn't fully reconstructed does. Its bare levels, the dipole and the work may therefore be far from a real surface's, and so may the line-up where the crystals hardly bond.", "The joined cell has rearranged, moving an atom of Li in LiNbO₂ by 2.9 Å, and another search could end elsewhere."]}, "run_times": ["structure search with the learned potential PET-MAD and D3 (160 atoms): 476 s on 16 vCPUs (AMD EPYC).", "r²SCAN+rVV10 potentials and edges of a bulk crystal in our DFT code (8 atoms): 8 s on 16 vCPUs (AMD EPYC).", "HSE06 band edges of a bulk crystal in our DFT code (8 atoms): 5 s on 16 vCPUs (AMD EPYC).", "r²SCAN+rVV10 relaxation of a slab in our DFT code, 6 runs (64 to 160 atoms): 80 to 1,796 s each on 16 vCPUs (Intel Xeon).", "r²SCAN+rVV10 single point of a slab in our DFT code, 6 runs (64 to 160 atoms): 89 to 1,056 s each on 16 vCPUs (Intel Xeon).", "r²SCAN+rVV10 relaxation of a slab in our DFT code (96 atoms): 362 s on 16 vCPUs (AMD EPYC).", "r²SCAN+rVV10 single point of a slab in our DFT code (96 atoms): 210 s on 16 vCPUs (AMD EPYC)."]}